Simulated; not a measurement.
{"formula": "Y2Mn12GaGe11", "space_group": "P6mm", "property": "plasma frequency and Fermi velocity", "method": {"name": "r²SCAN", "program": "The DFT code and BoltzTraP2 26.3.1", "known_error": "In our tests on 28 metals, its plasma frequencies missed the measured ones by 13% in the median and were mostly too high, most of all in the magnets Fe and FeSn, at 1.7 and 2.6 times the measured."}, "notes": ["BoltzTraP2 interpolated the bands from 144 irreducible k-points. The sums over the Fermi surface are at 300 K, without spin–orbit coupling. The plasma frequency is Drude's, unscreened. All electrons are taken to have one mean free path λ, which isn't calculated. Correlations that make electrons heavier are left out.", "These are the figures of the magnetic order that is given, and can change much with that order.", "The remaining notes are on the crystal's structure and ground state.", "r²SCAN can give a metal moments that are too large, or that the real one lacks, and can choose the wrong order."], "structure": {"cell": {"a": 5.204, "c": 16.281}, "sites": [["Y", "1a", 0, 0, 0], ["Y", "1a", 0, 0, 0.4988], ["Mn", "3c", 0.5, 0, 0.1216], ["Mn", "3c", 0.5, 0, 0.3716], ["Mn", "3c", 0.5, 0, 0.6238], ["Mn", "3c", 0.5, 0, 0.8715], ["Ga", "1a", 0, 0, 0.1734], ["Ge", "1a", 0, 0, 0.3269], ["Ge", "1a", 0, 0, 0.671], ["Ge", "1a", 0, 0, 0.8264], ["Ge", "2b", "1/3", "2/3", 0.245], ["Ge", "2b", "1/3", "2/3", 0.498], ["Ge", "2b", "1/3", "2/3", 0.7478], ["Ge", "2b", "1/3", "2/3", 0.9969]], "relaxed_in": "r²SCAN", "starting_structure": "a guess, made by putting other elements into another crystal's structure, and relaxing or resizing it with learned potentials"}, "values": {"plasma_frequency_eV": 2.18, "rms_fermi_velocity_1e5_m_per_s": 2.91, "resistivity_times_mean_free_path_1e-16_ohm_m2": 31.8, "lowest_plasma_frequency_eV": 1.25, "highest_plasma_frequency_eV": 2.52, "resistivity_times_mean_free_path_along_best_axis_1e-16_ohm_m2": 24.0, "resistivity_times_mean_free_path_along_worst_axis_1e-16_ohm_m2": 90.2, "spin_polarisation_of_current_percent": -7}, "ground_state": {"method": "r²SCAN", "program": "dft", "energy_above_hull_meV_per_atom": 52, "magnetic_order": "ferrimagnetic"}, "notes_on_the_results": {"notes": ["The plasma frequency is 2.52 eV in the ab plane and 1.25 along c, with a root mean square of 2.18.", "The resistivity times λ is 24.0 × 10⁻¹⁶ Ω m² in the ab plane and 90.2 along c, with a harmonic mean of 31.8.", "The mean plasma frequency is 1.49 eV for the majority spin and 1.59 eV for the minority spin, which add in squares. In these sums the two spins have 0.12 and 0.19 states per eV and atom, with root-mean-square velocities of 3.18 and 2.72 × 10⁵ m/s. With one relaxation time, the current's spin polarisation is 7%, in favour of the minority spin."]}, "run_times": {"this_property": ["r²SCAN single point with band energies, 5 runs (26 atoms, 400 k-points, spin-polarised): from 96 s (bands at 24 k-points) to 7.4 min (bands at 320 k-points) on 16 vCPUs, summing to 18 min.", "BoltzTraP2, band interpolation and Boltzmann transport, 3 runs (26 atoms): from 3 s (19 bands, 24 irreducible k-points) to 3 s (20 bands, 144 irreducible k-points) on 4 vCPUs (AMD EPYC), summing to 9 s.", "Together these used 4.8 vCPU-hours."]}}